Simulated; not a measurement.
{"series": "Single impacts of Ar at 30 eV on graphite(0001), along the normal", "what_changes": "the aim", "about": "These values are gathered from the members' own records, and the series may have further members that aren't given here. A pair of members is compared in the methods that have both. The methods disagree on it if two put it in opposite orders, each by more than any stated margin, and it's otherwise too close to tell if one is within that margin. Signs are counted likewise. A percentage is null where the mean size is within the margin. Agreement between methods doesn't show that they're right.", "quantities": [{"quantity": "the share of its energy that the projectile takes away, in %"}, {"quantity": "the projectile's greatest depth beneath the host's highest atom, in Å", "methods_and_checks": ["Each value is from one trajectory of a neutral atom into a slab at rest, by Born–Oppenheimer dynamics in VASP in the functional that is named. In r²SCAN this method passed our check against measured scattering and trapping of noble gases on graphite, which doesn't test damage or sputtering."], "members": [{"member": "a point 0.1 Å from the highest C atom", "note": "Its own record lists a doubt.", "r²SCAN": -0.63}, {"member": "a point 0.1 Å from the middle of the widest gap between the top atoms", "note": "Its own record lists a doubt.", "r²SCAN": -0.77, "PBEsol": -0.71}, {"member": "point 1 of an evenly scattered sequence", "note": "Its own record lists a doubt.", "r²SCAN": -0.72}, {"member": "point 2 of an evenly scattered sequence", "note": "Its own record lists a doubt.", "r²SCAN": -0.57}]}, {"quantity": "the greatest kinetic energy of any of the slab's atoms, in eV", "methods_and_checks": ["Each value is from one trajectory of a neutral atom into a slab at rest, by Born–Oppenheimer dynamics in VASP in the functional that is named. In r²SCAN this method passed our check against measured scattering and trapping of noble gases on graphite, which doesn't test damage or sputtering."], "members": [{"member": "a point 0.1 Å from the highest C atom", "note": "Its own record lists a doubt.", "r²SCAN": 4.6}, {"member": "a point 0.1 Å from the middle of the widest gap between the top atoms", "note": "Its own record lists a doubt.", "r²SCAN": 2.47, "PBEsol": 2.52}, {"member": "point 1 of an evenly scattered sequence", "note": "Its own record lists a doubt.", "r²SCAN": 4.55}, {"member": "point 2 of an evenly scattered sequence", "note": "Its own record lists a doubt.", "r²SCAN": 4.45}]}, {"quantity": "the potential energy at the step with the greatest force on the projectile, in eV", "methods_and_checks": ["Single points in VASP on structures from one r²SCAN trajectory for each member, counted from the slab at rest and the projectile far away. All the methods share those structures, and what an impact leaves is partly chance, so their agreement doesn't make a jump between members a trend. No such energy has been checked against a measurement."], "members": [{"member": "a point 0.1 Å from the highest C atom", "note": "Its own record lists a doubt.", "r²SCAN": 15.48, "r²SCAN+rVV10": 15.28, "PBEsol": 14.46, "RPBE": 15.81}, {"member": "a point 0.1 Å from the middle of the widest gap between the top atoms", "note": "Its own record lists a doubt.", "r²SCAN": 16.63, "r²SCAN+rVV10": 16.44, "PBEsol": 15.41, "RPBE": 16.77}, {"member": "point 1 of an evenly scattered sequence", "note": "Its own record lists a doubt.", "r²SCAN": 15.37, "r²SCAN+rVV10": 15.17, "PBEsol": 14.31, "RPBE": 15.62}, {"member": "point 2 of an evenly scattered sequence", "note": "Its own record lists a doubt.", "r²SCAN": 15.48, "r²SCAN+rVV10": 15.28, "PBEsol": 14.45, "RPBE": 15.8}], "agreement": {"margin": 0.2, "all methods": {"on_each_member's_sign": {"agree": 4, "disagree": 0}, "on_each_pair's_order": {"agree": 3, "disagree": 0, "too_close_to_tell": 3}}, "r²SCAN+rVV10 against r²SCAN": {"on_each_member's_sign": {"agree": 4, "disagree": 0}, "on_each_pair's_order": {"agree": 3, "disagree": 0, "too_close_to_tell": 3}, "mean_difference": -0.197, "mean_absolute_difference_as_percent_of_the_mean_size": 1.3, "mean_absolute_difference_in_changes_between_members_as_percent_of_their_mean_size": 0.8}, "PBEsol against r²SCAN": {"on_each_member's_sign": {"agree": 4, "disagree": 0}, "on_each_pair's_order": {"agree": 3, "disagree": 0, "too_close_to_tell": 3}, "mean_difference": -1.08, "mean_absolute_difference_as_percent_of_the_mean_size": 6.9, "mean_absolute_difference_in_changes_between_members_as_percent_of_their_mean_size": 16.7}, "RPBE against r²SCAN": {"on_each_member's_sign": {"agree": 4, "disagree": 0}, "on_each_pair's_order": {"agree": 3, "disagree": 0, "too_close_to_tell": 3}, "mean_difference": 0.26, "mean_absolute_difference_as_percent_of_the_mean_size": 1.7, "mean_absolute_difference_in_changes_between_members_as_percent_of_their_mean_size": 16.9}}}]}